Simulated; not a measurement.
{"material": "Pnma SrRuO₃(101) on Fd-3m La₂Sn₂O₇(100)", "family": "metals on semiconductors and insulators", "design": {"substrate": "La2Sn2O7", "film": "SrRuO3", "fit": 1}, "method": "One abrupt interface between two stoichiometric slabs in vacuum, at 0 K, with the film strained to the substrate. Indices are on the axes of each space group's standard setting. Each crystal was relaxed beforehand in r²SCAN+rVV10 in VASP. The learned potential PET-MAD ranked its faces and endings, and with D3 chose the arrangement, and but for magnetic metals and some other magnets set the film's thinning and inner displacements and each slab's far face, which DFT holds as they are. r²SCAN+rVV10 in our DFT code (PAW, 480 eV, dipole correction) relaxed up to 6 Å on each side of the interface, and the same atoms of each slab alone, for up to three pairs of endings. The values are those of the pair with the highest work of separation less the cost of its two cuts, which is the potential's less what the bare slabs gain in DFT. Band edges are those of the unstrained bulk crystals in HSE06, plus any spin–orbit shift from r²SCAN in VASP, lined up by the atoms' potentials in each slab's middle, and followed to the interface along any field there.", "check_against_measurements": {"summary": "The barriers were compared with published measurements on 249 pairs, whatever face was measured and with a pair's two barriers related by its measured gap, and were 0.45 eV off for electrons and 0.53 for holes (root mean square), with the largest misses on wide gaps. Their differences between two substrates under one metal beat predicting none, though for electrons only narrowly without the gaps of over 5 eV, but those between two metals on one substrate didn't: they were 0.44 eV off against 0.38, though 70% of those measured at 0.2 eV or more had the right sign. The works were compared with those of 62 pairs, mostly from liquid drops on ceramics or glass and then raised by 28% (the median by which the solid metals' calculated surface energies exceed their liquids' measured surface tensions), and were 0.76 J/m² too high on average, most of all on nitrides, SiC and diamond, and their differences were worse than predicting none (1.04 against 0.54 J/m²). The dipole is unchecked. Where two metals' barriers were calculated to differ by 0.65 eV or more, the measured difference was typically a third of that, so a ranking of metals is the calculation's, and may not hold in real contacts. The 25 electron barriers that were calculated at 0.6 eV or less, with 1.5 eV or more for holes, were 0.5 eV too low on average. About a fifth of the library was added after this comparison: most of its magnets, ordered alloys and semimetals, every crystal of over 24 atoms, and those with Pr, Nd or a noble gas. Eleven electron barriers with those metals, seven of them Cr's, were then 0.77 eV off, or 0.43 without Cr on BN, which was 2.2 eV too low. Three more were stopped unfinished.", "properties": {"electron barrier": {"bar": "missed, with an error in a change of substrate of 0.63 eV, against a bar of 0.40 and 1.31 for predicting no change", "least_change_taken_as_resolved": "0.65 eV"}, "hole barrier": {"bar": "missed, with an error in a change of substrate of 0.80 eV, against a bar of 0.40 and 1.71 for predicting no change", "least_change_taken_as_resolved": "0.8 eV"}}, "failed": {"a barrier's change between two metals on one substrate": "an error of 0.44 eV, against a bar of 0.40 and 0.38 for predicting no change", "work of separation": "an error in a change of 1.04 J/m², against a bar of 0.45 and 0.54 for predicting no change"}}, "known_limit": "Against measurements of liquid metals on crystals with a gap, this method's works of separation did worse than predicting no change. They are those of ideal, clean faces, and can be many times the measured ones, above all on diamond, SiC and nitrides. Our DFT code often warns that a k-mesh, which is shifted off Γ, lacks the crystal's symmetry. For 107 bulk crystals with that warning, the HSE06 gaps were within 0.1 eV of VASP's. Its effect on the slabs is untested.", "warnings": ["Nothing tests how far the two crystals would react in time, or whether this interface could be grown. Other faces, endings or oxygen contents can give very different values."], "caution": "Some of these results are doubtful; see the notes after them.", "substrate": {"formula": "La2Sn2O7", "space_group": "Fd-3m", "lattice_lengths_A": [10.705, 10.705, 10.705], "face": "(100)", "cells_in_the_ending": 1, "outer_planes_before_relaxing": "O₂, LaSn at 1.3 Å, O at 2.2 Å, O₃ at 2.7 Å (the cut goes through a plane of O₅, and leaves it partly filled, with O₂)", "on_the_relaxed_bare_face": "each element's outermost atom lies at a depth of 0.0 Å for O, 0.9 Å for La and 1.0 Å for Sn", "hse06_gap_eV": 4.44, "r2scan_rvv10_gap_without_spin_orbit_coupling_eV": 3.54, "spin_orbit_coupling_included": true, "bare_ionisation_energy_eV": 8.77, "bare_electron_affinity_eV": 4.33}, "film": {"formula": "SrRuO3", "space_group": "Pnma", "lattice_lengths_A": [5.531, 7.848, 5.568], "face": "(101)", "cells_in_the_ending": 1, "outer_planes_before_relaxing": "Ru₄O₄, O₄ at 0.5 Å, Sr₄O₄ at 2.2 Å", "on_the_relaxed_bare_face": "each element's outermost atom lies at a depth of 0.0 Å for O, 0.3 Å for Ru and 2.1 Å for Sr", "note": "The lattice lengths are the unstrained crystal's, and the bare levels the strained film's.", "bare_work_function_eV": 4.61}, "fit": "1 cell of SrRuO₃(101) on 1 of La₂Sn₂O₇(100), with [10-1] along [011], in 57.3 Å² and 137 atoms; the film is strained by −3.5% and −3.6% in the plane and +3.9% along its normal", "values": {"electron_barrier_eV": 1.66, "hole_barrier_eV": 2.78, "work_of_separation_J_per_m2": 1.86, "shortest_distance_across_A": 1.95, "interface_dipole_eV": -1.37}, "standard_errors": {}, "definitions": {"electron_barrier_eV": "The substrate's conduction edge less the Fermi level.", "hole_barrier_eV": "The Fermi level less the substrate's valence edge.", "work_of_separation_J_per_m2": "The energy to part the interface into two relaxed slabs, with the film still strained.", "shortest_distance_across_A": "The shortest distance between an atom of the substrate and one of the film.", "interface_dipole_eV": "How far joining raises the film's levels against the substrate's, from where a common vacuum level puts them."}, "search": ["the learned potential PET-MAD, with D3's dispersion, relaxed 120 placings of 6 pairs of endings, and has a work of separation of 1.58 J/m² for this one", "La₂Sn₂O₇ ends, before relaxing and in one cell of its face, in O₂, LaSn at 1.3 Å, O at 2.2 Å, O₃ at 2.7 Å (the cut goes through a plane of O₅, and leaves it partly filled, with O₂)", "SrRuO₃ ends, before relaxing and in one cell of its face, in Ru₄O₄, O₄ at 0.5 Å, Sr₄O₄ at 2.2 Å", "in the search, ferromagnetic SrRuO₃ kept its bulk's structure throughout"], "other_endings": ["in the same DFT with La₂Sn₂O₇ ending in LaSn, O at 0.9 Å, O₅ at 1.3 Å, O at 1.8 Å (the cut goes through a plane of La₂Sn₂, and leaves it partly filled, with LaSn), which ranks 0.29 J/m² behind: electron barrier 2.59 eV, hole barrier 1.85 eV, dipole +0.74 eV and work of separation 1.62 J/m², with a bare ionisation energy of 5.73 eV for La₂Sn₂O₇ and Ru–O nearest across (its joined cell's furthest atom, of O, moved 1.32 Å; less sure, for a field in a slab, states deep in a bare slab's gap and a rearranged joined cell)", "1 more pair of endings gave no result in DFT"], "bonding": "shortest distance across 1.95 Å (Ru–O, the film's atom first); contacts within 1.17 times their covalent radii and 0.7 Å of both atoms' shortest: Ru–O 3.5 per nm² at 1.95–1.96 Å, O–Sn 1.7 per nm² at 2.34 Å, O–La 7.0 per nm² at 2.47–2.91 Å", "structure": {"cell_A": [[7.569, 0.0, 0.0], [0.0, 7.569, 0.0], [0.0, 0.0, 46.08]], "symbols": "O O La Sn O O O O O La La Sn Sn O O O O O O O La La Sn Sn O O O O O O O La La Sn Sn O O O O O O O La La Sn Sn O O O O O O O La La Sn Sn O O O O O O O La La Sn Sn O O O O O La Sn O O Sr Sr O O O O Sr Sr O O O O Ru Ru Ru Ru O O O O Sr Sr O O O O Sr Sr O O O O Ru Ru Ru Ru O O O O Sr Sr O O O O Sr Sr O O O O Ru Ru Ru Ru O O O O", "substrate_atoms": 77, "positions_from_the_learned_potential_A": [[5.46, 5.88, 6.65], [2.1, 5.89, 6.66], [7.56, 5.44, 7.5], [3.78, 5.92, 7.67], [3.78, 0.03, 8.85], [7.57, 7.16, 9.0], [2.34, 5.16, 9.14], [5.23, 5.17, 9.14], [0.0, 3.72, 9.59], [5.69, 7.43, 10.22], [1.87, 7.43, 10.22], [1.82, 3.87, 10.53], [5.74, 3.87, 10.53], [3.78, 3.66, 11.26], [3.78, 7.54, 11.73], [6.01, 5.38, 11.81], [1.55, 2.18, 11.62], [6.02, 2.19, 11.62], [1.56, 5.38, 11.81], [7.57, 0.01, 12.24], [3.78, 1.85, 13.03], [3.78, 5.71, 13.09], [7.57, 5.73, 13.12], [7.57, 1.87, 13.05], [0.0, 3.78, 13.93], [3.78, 3.78, 14.41], [1.55, 6.02, 14.41], [6.02, 1.55, 14.41], [1.55, 1.55, 14.41], [6.02, 6.02, 14.41], [3.78, 0.0, 14.88], [1.89, 3.78, 15.74], [5.68, 3.78, 15.74], [5.68, 0.0, 15.74], [1.89, 0.0, 15.74], [0.0, 7.57, 16.6], [7.57, 3.78, 17.08], [2.23, 1.55, 17.08], [5.34, 6.02, 17.08], [2.23, 6.02, 17.08], [5.34, 1.55, 17.08], [3.78, 3.78, 17.56], [0.0, 5.68, 18.42], [0.0, 1.89, 18.42], [3.78, 1.89, 18.42], [3.78, 5.68, 18.42], [3.78, 0.0, 19.28], [0.0, 7.57, 19.76], [5.34, 2.23, 19.76], [2.23, 5.34, 19.76], [5.34, 5.34, 19.76], [2.23, 2.23, 19.76], [0.0, 3.78, 20.24], [5.63, 7.57, 21.04], [1.92, 7.57, 21.1], [1.91, 3.78, 21.08], [5.64, 3.78, 21.04], [3.78, 3.78, 21.89], [3.81, 7.57, 22.36], [5.97, 5.34, 22.41], [1.61, 2.24, 22.55], [5.97, 2.23, 22.41], [1.61, 5.33, 22.55], [0.1, 0.0, 22.95], [3.85, 1.96, 23.83], [3.85, 5.61, 23.83], [7.5, 5.61, 23.66], [7.5, 1.96, 23.67], [0.12, 3.78, 24.58], [4.33, 3.78, 25.04], [6.37, 1.48, 25.23], [6.37, 6.08, 25.23], [3.79, 7.57, 25.06], [5.97, 3.78, 26.65], [5.36, 7.57, 26.29], [4.73, 5.88, 27.2], [4.74, 1.69, 27.19], [6.77, 7.57, 39.43], [2.96, 7.57, 39.4], [0.94, 1.67, 39.33], [0.94, 5.89, 39.33], [5.16, 2.11, 39.32], [5.16, 5.46, 39.32], [3.15, 3.78, 39.25], [6.91, 3.78, 39.22], [1.34, 3.78, 37.53], [3.04, 1.67, 37.52], [3.04, 5.89, 37.52], [5.16, 7.57, 37.5], [1.15, 5.68, 37.29], [4.93, 5.68, 37.29], [4.93, 1.89, 37.29], [1.15, 1.89, 37.29], [4.71, 3.78, 37.08], [6.82, 2.11, 37.05], [6.82, 5.46, 37.05], [0.95, 7.57, 37.05], [2.96, 7.57, 35.35], [6.72, 7.57, 35.33], [4.7, 1.67, 35.25], [4.7, 5.89, 35.25], [1.36, 2.11, 35.25], [1.36, 5.46, 35.25], [6.91, 3.78, 35.17], [3.1, 3.78, 35.14], [5.1, 3.78, 33.45], [6.8, 1.67, 33.45], [6.8, 5.89, 33.45], [1.35, 7.57, 33.42], [4.91, 5.68, 33.21], [1.12, 5.68, 33.21], [1.12, 1.89, 33.21], [4.91, 1.89, 33.21], [0.9, 3.78, 33.0], [3.01, 2.11, 32.97], [3.01, 5.46, 32.97], [4.71, 7.57, 32.97], [6.72, 7.57, 31.27], [2.91, 7.57, 31.25], [0.89, 1.67, 31.17], [0.89, 5.89, 31.17], [5.11, 2.11, 31.17], [5.11, 5.46, 31.17], [3.1, 3.78, 31.09], [6.86, 3.78, 31.07], [1.29, 3.78, 29.37], [2.99, 1.67, 29.37], [2.99, 5.89, 29.37], [5.11, 7.57, 29.34], [1.1, 5.68, 29.13], [4.88, 5.68, 29.13], [4.88, 1.89, 29.13], [1.1, 1.89, 29.13], [4.66, 3.78, 28.92], [6.77, 2.11, 28.89], [6.77, 5.46, 28.89], [0.9, 7.57, 28.89]], "relaxed_positions_A": [[5.46, 5.88, 6.65], [2.1, 5.89, 6.66], [7.56, 5.44, 7.5], [3.78, 5.92, 7.67], [3.78, 0.03, 8.85], [7.57, 7.16, 9.0], [2.34, 5.16, 9.14], [5.23, 5.17, 9.14], [0.0, 3.72, 9.59], [5.69, 7.43, 10.22], [1.87, 7.43, 10.22], [1.82, 3.87, 10.53], [5.74, 3.87, 10.53], [3.78, 3.66, 11.26], [3.78, 7.54, 11.73], [6.01, 5.38, 11.81], [1.55, 2.18, 11.62], [6.02, 2.19, 11.62], [1.56, 5.38, 11.81], [7.57, 0.01, 12.24], [3.78, 1.85, 13.03], [3.78, 5.71, 13.09], [7.57, 5.73, 13.12], [7.57, 1.87, 13.05], [0.0, 3.78, 13.93], [3.78, 3.78, 14.41], [1.55, 6.02, 14.41], [6.02, 1.55, 14.41], [1.55, 1.55, 14.41], [6.02, 6.02, 14.41], [3.78, 0.0, 14.88], [1.89, 3.78, 15.74], [5.68, 3.78, 15.74], [5.68, 0.0, 15.74], [1.89, 0.0, 15.74], [0.0, 7.57, 16.6], [7.57, 3.78, 17.08], [2.23, 1.55, 17.08], [5.34, 6.02, 17.08], [2.23, 6.02, 17.08], [5.34, 1.55, 17.08], [3.78, 3.78, 17.56], [0.0, 5.68, 18.42], [0.0, 1.89, 18.42], [3.78, 1.89, 18.42], [3.78, 5.68, 18.42], [3.78, 0.0, 19.28], [0.0, 7.57, 19.76], [5.34, 2.23, 19.76], [2.23, 5.34, 19.76], [5.34, 5.34, 19.76], [2.23, 2.23, 19.76], [0.0, 3.78, 20.24], [5.65, 7.57, 21.14], [1.95, 7.57, 21.06], [1.94, 3.79, 21.1], [5.66, 3.79, 21.06], [3.81, 3.79, 21.93], [3.73, 7.57, 22.36], [6.02, 5.37, 22.39], [1.69, 2.21, 22.5], [6.02, 2.21, 22.39], [1.7, 5.36, 22.5], [0.21, 0.0, 22.81], [3.94, 1.93, 23.86], [3.94, 5.65, 23.86], [7.59, 5.68, 23.6], [7.59, 1.9, 23.6], [0.2, 3.79, 24.3], [4.84, 3.79, 24.56], [7.47, 1.46, 25.49], [7.47, 6.11, 25.5], [5.31, 7.57, 24.26], [6.4, 3.78, 26.31], [6.11, 7.57, 26.08], [4.84, 5.9, 26.33], [4.85, 1.68, 26.32], [6.61, 7.59, 38.59], [2.8, 7.59, 38.56], [0.78, 1.69, 38.48], [0.78, 5.91, 38.48], [5.01, 2.13, 38.48], [5.01, 5.48, 38.48], [2.99, 3.8, 38.4], [6.75, 3.8, 38.38], [1.19, 3.8, 36.68], [2.88, 1.69, 36.68], [2.88, 5.91, 36.68], [5.0, 7.59, 36.65], [0.99, 5.7, 36.44], [4.77, 5.7, 36.44], [4.77, 1.91, 36.44], [0.99, 1.91, 36.44], [4.55, 3.8, 36.23], [6.67, 2.13, 36.2], [6.67, 5.48, 36.2], [0.79, 7.59, 36.2], [2.8, 7.59, 34.51], [6.56, 7.59, 34.48], [4.54, 1.69, 34.4], [4.54, 5.91, 34.4], [1.2, 2.13, 34.4], [1.2, 5.48, 34.4], [6.75, 3.8, 34.33], [2.94, 3.8, 34.3], [5.12, 3.8, 32.5], [6.63, 1.52, 32.53], [6.63, 6.09, 32.55], [1.36, 7.59, 32.49], [4.72, 5.71, 32.36], [0.97, 5.69, 32.39], [0.97, 1.92, 32.38], [4.72, 1.9, 32.37], [0.54, 3.8, 32.27], [2.85, 2.34, 32.21], [2.85, 5.26, 32.21], [4.31, 7.58, 32.25], [6.65, 7.6, 30.34], [2.77, 7.6, 30.31], [0.88, 1.85, 30.45], [0.86, 5.77, 30.44], [4.8, 1.96, 30.36], [4.81, 5.65, 30.36], [2.71, 3.8, 30.13], [6.6, 3.79, 30.27], [1.2, 3.79, 28.0], [2.8, 1.55, 28.29], [2.8, 6.06, 28.35], [5.24, 7.58, 28.25], [0.94, 5.72, 28.05], [4.68, 5.7, 28.26], [4.68, 1.88, 28.26], [0.93, 1.87, 28.05], [4.37, 3.8, 28.21], [6.61, 2.27, 28.29], [6.61, 5.29, 28.25], [0.5, 7.58, 27.98]], "largest_force_eV_per_A": 0.929}, "notes_on_the_results": {"warnings": ["Alone, the slab of La₂Sn₂O₇ has states deep in its gap, as a face that isn't fully reconstructed does. Its bare levels, the dipole and the work may therefore be far from a real surface's, and so may the line-up where the crystals hardly bond.", "The joined cell has rearranged, moving an atom of O in La₂Sn₂O₇ by 2.0 Å, and another search could end elsewhere.", "Relaxation hadn't settled in the joined cell (0.93 eV/Å)."]}, "run_times": ["structure search with the learned potential PET-MAD and D3 (137 atoms): 639 s on 16 vCPUs (Intel Xeon).", "r²SCAN+rVV10 potentials and edges of a bulk crystal in our DFT code (22 atoms): 7 s on 16 vCPUs (AMD EPYC).", "HSE06 band edges of a bulk crystal in our DFT code (22 atoms): 20 s on 60 vCPUs (AMD EPYC).", "r²SCAN+rVV10 relaxation of a slab in our DFT code, 3 runs (60 to 137 atoms): 403 to 3,737 s each on 16 vCPUs (AMD EPYC, Intel Xeon).", "r²SCAN+rVV10 relaxation of a slab in our DFT code, 5 runs (77 to 137 atoms): 42 to 2,204 s each on 16 vCPUs (AMD EPYC, Intel Xeon).", "r²SCAN+rVV10 single point of a slab in our DFT code, 2 runs (137 atoms): 260 to 647 s each on 60 vCPUs (Intel Xeon).", "r²SCAN+rVV10 single point of a slab in our DFT code, 3 runs (77 atoms): 76 to 104 s each on 16 vCPUs (Intel Xeon).", "r²SCAN+rVV10 single point of a slab in our DFT code (60 atoms): 485 s on 16 vCPUs (Intel Xeon)."]}